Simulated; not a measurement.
{"material": "Pbca PdS₂(001) on Pbam Ca₂SnO₄(010)", "family": "junctions of semiconductors and insulators", "design": {"substrate": "Ca2SnO4", "film": "PdS2", "fit": 1}, "method": "One abrupt interface between two stoichiometric slabs in vacuum, at 0 K, with the film strained to the substrate. Indices are on the axes of each space group's standard setting. Each crystal was relaxed beforehand in r²SCAN+rVV10 in VASP. The learned potential PET-MAD ranked its faces and endings, and with D3 chose the arrangement, and but for magnetic metals and some other magnets set the film's thinning and inner displacements and each slab's far face, which DFT holds as they are. r²SCAN+rVV10 in our DFT code (PAW, 480 eV, dipole correction) relaxed up to 6 Å on each side of the interface, and the same atoms of each slab alone, for up to three pairs of endings. The values are those of the pair with the highest work of separation less the cost of its two cuts, which is the potential's less what the bare slabs gain in DFT. Band edges are those of the unstrained bulk crystals in HSE06, plus any spin–orbit shift from r²SCAN in VASP, lined up by the atoms' potentials in each slab's middle, and followed to the interface along any field there.", "check_against_measurements": {"summary": "The valence offsets were compared with published measurements on 103 pairs, whatever face was measured, and the conduction offsets on 40, many of them derived from measured gaps. They were 0.91 and 0.93 eV off (root mean square). Half of the valence offsets were within 0.38 eV, but 19 missed by over 1 eV, and the worst by 3.9 eV. Sorted afterwards, those with a face that is said to be made neutral by a partly filled plane, or with a warning of a field, did no better than predicting no change, and those with a gap of over 6 eV were about 1.2 eV off. The work and the dipole are unchecked. About a fifth of the library was added after this comparison: most of its magnets, ordered alloys and semimetals, every crystal of over 24 atoms, and those with Pr, Nd or a noble gas.", "properties": {"valence offset": {"bar": "missed, with a mean error in a change of 0.92 eV, against a bar of 0.35 and 1.76 for predicting no change", "least_change_taken_as_resolved": "0.95 eV"}, "conduction offset": {"bar": "missed, with a mean error in a change of 0.70 eV, against a bar of 0.35 and 1.42 for predicting no change", "least_change_taken_as_resolved": "0.95 eV"}}}, "warnings": ["Nothing tests how far the two crystals would react in time, or whether this interface could be grown. Other faces, endings or oxygen contents can give very different values."], "caution": "Some of these results are doubtful; see the notes after them.", "substrate": {"formula": "Ca2SnO4", "space_group": "Pbam", "lattice_lengths_A": [5.748, 9.68, 3.268], "face": "(010)", "cells_in_the_ending": 1, "outer_planes_before_relaxing": "CaO, CaO at 1.3 Å, O at 2.6 Å", "on_the_relaxed_bare_face": "each element's outermost atom lies at a depth of 0.0 Å for O, 0.0 Å for Ca and 2.9 Å for Sn", "hse06_gap_eV": 4.47, "r2scan_rvv10_gap_without_spin_orbit_coupling_eV": 3.46, "spin_orbit_coupling_included": true, "bare_ionisation_energy_eV": 6.05, "bare_electron_affinity_eV": 1.57}, "film": {"formula": "PdS2", "space_group": "Pbca", "lattice_lengths_A": [5.48, 5.559, 7.543], "face": "(001)", "cells_in_the_ending": 1, "outer_planes_before_relaxing": "S₂, Pd₂ at 0.6 Å, S₂ at 1.2 Å", "on_the_relaxed_bare_face": "each element's outermost atom lies at a depth of 0.0 Å for S and 0.6 Å for Pd", "note": "The lattice lengths are the unstrained crystal's, and the bare levels the strained film's.", "hse06_gap_eV": 0.91, "r2scan_rvv10_gap_without_spin_orbit_coupling_eV": 0.12, "spin_orbit_coupling_included": true, "bare_ionisation_energy_eV": 5.38, "bare_electron_affinity_eV": 4.48}, "fit": "3 cells of PdS₂(001) on 5 of Ca₂SnO₄(010), with [010] along [100], in 93.9 Å² and 248 atoms; the film is strained by +3.4% and −0.6% in the plane and −3.3% along its normal", "values": {"valence_offset_eV": 2.37, "conduction_offset_eV": -1.2, "work_of_separation_J_per_m2": 0.6, "shortest_distance_across_A": 1.69, "interface_dipole_eV": 1.7, "alignment": "straddling (type I), with the lower conduction edge in PdS₂ and the higher valence edge in PdS₂"}, "standard_errors": {}, "definitions": {"valence_offset_eV": "The film's valence edge less the substrate's.", "conduction_offset_eV": "The film's conduction edge less the substrate's.", "work_of_separation_J_per_m2": "The energy to part the interface into two relaxed slabs, with the film still strained.", "shortest_distance_across_A": "The shortest distance between an atom of the substrate and one of the film.", "interface_dipole_eV": "How far joining raises the film's levels against the substrate's, from where a common vacuum level puts them."}, "search": ["the learned potential PET-MAD, with D3's dispersion, relaxed 48 placings of 3 pairs of endings, and has a work of separation of 0.61 J/m² for this one", "Ca₂SnO₄ ends, before relaxing and in one cell of its face, in CaO, CaO at 1.3 Å, O at 2.6 Å", "PdS₂ ends, before relaxing and in one cell of its face, in S₂, Pd₂ at 0.6 Å, S₂ at 1.2 Å"], "other_endings": ["in the same DFT with Ca₂SnO₄ ending in O, Sn at 0.5 Å, O at 1.0 Å, CaO at 2.3 Å, which ranks 0.12 J/m² behind: valence offset +1.97 eV, conduction offset −1.60 eV, dipole −0.55 eV and work of separation 0.48 J/m², with a bare ionisation energy of 7.90 eV for Ca₂SnO₄ and S–O nearest across (its joined cell's furthest atom, of Pd, moved 0.28 Å; less sure, for next to no gap in the joined cell)", "in the same DFT with Ca₂SnO₄ ending in CaO, O at 1.4 Å, Sn at 1.9 Å, O at 2.3 Å, which ranks 0.12 J/m² behind: valence offset +1.14 eV, conduction offset −2.43 eV, dipole +0.52 eV and work of separation 0.47 J/m², with a bare ionisation energy of 6.00 eV for Ca₂SnO₄ and S–O nearest across (its joined cell's furthest atom, of O, moved 0.33 Å; less sure, for next to no gap in the joined cell)"], "bonding": "shortest distance across 1.69 Å (S–O, the film's atom first); contacts within 1.17 times their covalent radii and 0.7 Å of both atoms' shortest: S–O 1.1 per nm² at 1.69 Å, S–Ca 5.3 per nm² at 2.75–3.28 Å, Pd–Ca 3.2 per nm² at 3.10–3.41 Å", "structure": {"cell_A": [[0.0, 5.748, 0.0], [-16.34, 0.0, 0.0], [0.0, 0.0, 53.76]], "symbols": "O Sn O Ca O O Ca O Sn O Ca O O Ca O Sn O Ca O O Ca O Sn O Ca O O Ca O Sn O Ca O O Ca O Sn O Ca O O Ca O Sn O Ca O O Ca O Sn O Ca O O Ca O Sn O Ca O O Ca O Sn O Ca O O Ca O Sn O Ca O O Ca O Sn O Ca O O Ca O Sn O Ca O O Ca O Sn O Ca O O Ca O Sn O Ca O O Ca O Sn O Ca O O Ca O Sn O Ca O O Ca O Sn O Ca O O Ca O Sn O Ca O O Ca O Sn O Ca O O Ca S S Pd Pd S S S S Pd Pd S S S S Pd Pd S S S S Pd Pd S S S S Pd Pd S S S S Pd Pd S S S S Pd Pd S S S S Pd Pd S S S S Pd Pd S S S S Pd Pd S S S S Pd Pd S S S S Pd Pd S S S S Pd Pd S S S S Pd Pd S S S S Pd Pd S S S S Pd Pd S S S S Pd Pd S S S S Pd Pd S S", "substrate_atoms": 140, "positions_from_the_learned_potential_A": [[-13.07, 1.08, 6.95], [-11.44, 5.71, 7.57], [-13.07, 4.42, 7.93], [-13.07, 2.47, 9.14], [-11.44, 0.8, 9.39], [-11.44, 3.65, 10.4], [-13.07, 5.34, 10.59], [-13.07, 1.57, 11.83], [-11.44, 2.87, 12.28], [-13.07, 4.18, 12.75], [-13.07, 0.4, 14.03], [-11.44, 2.09, 14.15], [-11.44, 4.96, 15.25], [-13.07, 3.28, 15.36], [-13.07, 1.31, 16.64], [-11.44, 0.0, 17.12], [-13.07, 4.44, 17.59], [-13.07, 2.47, 18.87], [-11.44, 0.79, 18.99], [-11.44, 3.66, 20.06], [-13.07, 5.35, 20.21], [-13.07, 1.6, 21.47], [-11.44, 2.9, 21.94], [-13.08, 4.21, 22.37], [-13.07, 0.47, 23.7], [-11.43, 2.17, 23.84], [-11.42, 5.04, 24.71], [-13.07, 3.58, 24.82], [-9.8, 1.08, 6.95], [-8.17, 5.71, 7.57], [-9.8, 4.42, 7.93], [-9.8, 2.47, 9.14], [-8.17, 0.8, 9.39], [-8.17, 3.65, 10.4], [-9.8, 5.34, 10.59], [-9.8, 1.57, 11.83], [-8.17, 2.87, 12.28], [-9.8, 4.18, 12.75], [-9.8, 0.4, 14.03], [-8.17, 2.09, 14.15], [-8.17, 4.96, 15.25], [-9.8, 3.28, 15.36], [-9.8, 1.31, 16.64], [-8.17, 0.0, 17.12], [-9.8, 4.44, 17.59], [-9.8, 2.47, 18.87], [-8.17, 0.79, 18.99], [-8.17, 3.66, 20.05], [-9.8, 5.34, 20.2], [-9.81, 1.6, 21.46], [-8.17, 2.9, 21.93], [-9.8, 4.2, 22.35], [-9.8, 0.47, 23.67], [-8.16, 2.18, 23.83], [-8.18, 5.05, 24.79], [-9.81, 3.56, 24.86], [-6.54, 1.08, 6.95], [-4.9, 5.71, 7.57], [-6.54, 4.42, 7.93], [-6.54, 2.47, 9.14], [-4.9, 0.8, 9.39], [-4.9, 3.65, 10.4], [-6.54, 5.34, 10.59], [-6.54, 1.57, 11.83], [-4.9, 2.87, 12.28], [-6.54, 4.18, 12.75], [-6.54, 0.4, 14.03], [-4.9, 2.09, 14.15], [-4.9, 4.96, 15.25], [-6.54, 3.28, 15.36], [-6.54, 1.31, 16.64], [-4.9, 0.0, 17.12], [-6.54, 4.44, 17.59], [-6.54, 2.47, 18.87], [-4.9, 0.79, 18.99], [-4.9, 3.66, 20.05], [-6.54, 5.35, 20.2], [-6.54, 1.6, 21.45], [-4.91, 2.9, 21.93], [-6.54, 4.21, 22.36], [-6.53, 0.46, 23.7], [-4.91, 2.18, 23.83], [-4.9, 5.06, 24.76], [-6.53, 3.56, 24.87], [-3.27, 1.08, 6.95], [-1.63, 5.71, 7.57], [-3.27, 4.42, 7.93], [-3.27, 2.47, 9.14], [-1.64, 0.8, 9.39], [-1.64, 3.65, 10.4], [-3.27, 5.34, 10.59], [-3.27, 1.57, 11.83], [-1.63, 2.87, 12.28], [-3.27, 4.18, 12.75], [-3.27, 0.4, 14.03], [-1.63, 2.09, 14.15], [-1.63, 4.96, 15.25], [-3.27, 3.28, 15.36], [-3.27, 1.31, 16.64], [-1.63, 0.0, 17.12], [-3.27, 4.44, 17.59], [-3.27, 2.47, 18.87], [-1.63, 0.79, 18.99], [-1.64, 3.66, 20.06], [-3.27, 5.35, 20.21], [-3.27, 1.6, 21.47], [-1.62, 2.9, 21.95], [-3.27, 4.21, 22.36], [-3.27, 0.48, 23.69], [-1.62, 2.17, 23.85], [-1.63, 5.03, 24.76], [-3.29, 3.57, 24.78], [-0.0, 1.08, 6.95], [-14.71, 5.71, 7.57], [-16.34, 4.42, 7.93], [-0.0, 2.47, 9.14], [-14.71, 0.8, 9.39], [-14.71, 3.65, 10.4], [-0.0, 5.34, 10.59], [-0.0, 1.57, 11.83], [-14.71, 2.87, 12.28], [0.0, 4.18, 12.75], [0.0, 0.4, 14.03], [-14.71, 2.09, 14.15], [-14.71, 4.96, 15.25], [0.0, 3.28, 15.36], [0.0, 1.31, 16.64], [-14.71, 0.0, 17.12], [0.0, 4.44, 17.59], [0.0, 2.47, 18.87], [-14.71, 0.79, 18.99], [-14.71, 3.66, 20.06], [-0.0, 5.34, 20.2], [-16.34, 1.59, 21.46], [-14.71, 2.9, 21.94], [-16.34, 4.21, 22.36], [-16.33, 0.45, 23.69], [-14.72, 2.18, 23.84], [-14.71, 5.06, 24.82], [-16.31, 3.55, 24.98], [-0.46, 2.79, 46.81], [-15.22, 5.67, 46.8], [-14.66, 3.45, 46.17], [-11.91, 0.57, 46.17], [-12.49, 4.09, 45.63], [-14.08, 1.22, 45.62], [-15.22, 4.11, 43.16], [-0.46, 1.24, 43.16], [-11.92, 3.46, 42.58], [-14.65, 0.59, 42.58], [-14.07, 2.81, 41.99], [-12.5, 5.69, 41.99], [-0.46, 2.81, 39.53], [-15.22, 5.69, 39.52], [-14.65, 3.46, 38.93], [-11.92, 0.58, 38.93], [-12.5, 4.1, 38.35], [-14.08, 1.23, 38.34], [-15.22, 4.11, 35.88], [-0.46, 1.23, 35.88], [-11.92, 3.46, 35.29], [-14.65, 0.59, 35.29], [-14.07, 2.81, 34.7], [-12.5, 5.69, 34.7], [-0.46, 2.81, 32.23], [-15.22, 5.69, 32.23], [-14.64, 3.46, 31.65], [-11.92, 0.58, 31.65], [-12.49, 4.11, 31.05], [-14.07, 1.24, 31.07], [-15.22, 4.14, 28.66], [-0.5, 1.25, 28.72], [-11.95, 3.49, 28.0], [-14.66, 0.61, 28.14], [-14.11, 2.8, 27.51], [-12.55, 5.73, 27.39], [-5.91, 2.79, 46.81], [-4.32, 5.67, 46.8], [-3.76, 3.45, 46.17], [-1.02, 0.57, 46.17], [-1.6, 4.09, 45.63], [-3.18, 1.22, 45.62], [-4.32, 4.11, 43.16], [-5.91, 1.24, 43.16], [-1.03, 3.46, 42.58], [-3.76, 0.59, 42.58], [-3.18, 2.81, 41.99], [-1.6, 5.69, 41.99], [-5.91, 2.81, 39.53], [-4.32, 5.69, 39.52], [-3.76, 3.46, 38.93], [-1.03, 0.58, 38.93], [-1.6, 4.1, 38.35], [-3.18, 1.23, 38.34], [-4.32, 4.11, 35.88], [-5.91, 1.23, 35.88], [-1.03, 3.46, 35.29], [-3.76, 0.59, 35.29], [-3.18, 2.81, 34.7], [-1.6, 5.69, 34.7], [-5.91, 2.81, 32.23], [-4.32, 5.69, 32.23], [-3.75, 3.46, 31.66], [-1.03, 0.59, 31.63], [-1.6, 4.11, 31.06], [-3.19, 1.24, 31.06], [-4.34, 4.14, 28.59], [-5.9, 1.23, 28.58], [-1.03, 3.5, 28.11], [-3.72, 0.58, 28.01], [-3.15, 2.79, 27.52], [-1.53, 5.74, 27.38], [-11.35, 2.79, 46.81], [-9.77, 5.67, 46.8], [-9.21, 3.45, 46.17], [-6.47, 0.57, 46.17], [-7.04, 4.09, 45.63], [-8.63, 1.22, 45.62], [-9.77, 4.11, 43.16], [-11.36, 1.24, 43.16], [-6.48, 3.46, 42.58], [-9.2, 0.59, 42.58], [-8.63, 2.81, 41.99], [-7.05, 5.69, 41.99], [-11.35, 2.81, 39.53], [-9.77, 5.69, 39.52], [-9.2, 3.46, 38.93], [-6.48, 0.58, 38.93], [-7.05, 4.1, 38.35], [-8.63, 1.23, 38.34], [-9.77, 4.11, 35.88], [-11.35, 1.23, 35.88], [-6.48, 3.46, 35.29], [-9.2, 0.59, 35.29], [-8.63, 2.81, 34.7], [-7.05, 5.69, 34.7], [-11.35, 2.81, 32.23], [-9.77, 5.69, 32.23], [-9.2, 3.46, 31.65], [-6.48, 0.59, 31.64], [-7.05, 4.11, 31.05], [-8.63, 1.24, 31.05], [-9.77, 4.13, 28.51], [-11.35, 1.25, 28.55], [-6.48, 3.48, 28.01], [-9.18, 0.58, 27.95], [-8.6, 2.78, 27.41], [-7.02, 5.73, 27.3]], "relaxed_positions_A": [[-13.07, 1.08, 6.95], [-11.44, 5.71, 7.57], [-13.07, 4.42, 7.93], [-13.07, 2.47, 9.14], [-11.44, 0.8, 9.39], [-11.44, 3.65, 10.4], [-13.07, 5.34, 10.59], [-13.07, 1.57, 11.83], [-11.44, 2.87, 12.28], [-13.07, 4.18, 12.75], [-13.07, 0.4, 14.03], [-11.44, 2.09, 14.15], [-11.44, 4.96, 15.25], [-13.07, 3.28, 15.36], [-13.07, 1.31, 16.64], [-11.44, 0.0, 17.12], [-13.07, 4.44, 17.59], [-13.07, 2.47, 18.87], [-11.44, 0.79, 18.99], [-11.45, 3.65, 20.07], [-13.08, 5.34, 20.19], [-13.09, 1.58, 21.48], [-11.44, 2.89, 21.95], [-13.1, 4.18, 22.38], [-13.07, 0.43, 23.71], [-11.45, 2.14, 23.84], [-11.44, 5.0, 24.72], [-13.06, 3.53, 24.84], [-9.8, 1.08, 6.95], [-8.17, 5.71, 7.57], [-9.8, 4.42, 7.93], [-9.8, 2.47, 9.14], [-8.17, 0.8, 9.39], [-8.17, 3.65, 10.4], [-9.8, 5.34, 10.59], [-9.8, 1.57, 11.83], [-8.17, 2.87, 12.28], [-9.8, 4.18, 12.75], [-9.8, 0.4, 14.03], [-8.17, 2.09, 14.15], [-8.17, 4.96, 15.25], [-9.8, 3.28, 15.36], [-9.8, 1.31, 16.64], [-8.17, 0.0, 17.12], [-9.8, 4.44, 17.59], [-9.8, 2.47, 18.87], [-8.17, 0.79, 18.99], [-8.17, 3.65, 20.06], [-9.81, 5.34, 20.18], [-9.82, 1.58, 21.46], [-8.19, 2.88, 21.93], [-9.81, 4.19, 22.36], [-9.82, 0.43, 23.68], [-8.18, 2.15, 23.83], [-8.2, 5.03, 24.8], [-9.82, 3.52, 24.9], [-6.54, 1.08, 6.95], [-4.9, 5.71, 7.57], [-6.54, 4.42, 7.93], [-6.54, 2.47, 9.14], [-4.9, 0.8, 9.39], [-4.9, 3.65, 10.4], [-6.54, 5.34, 10.59], [-6.54, 1.57, 11.83], [-4.9, 2.87, 12.28], [-6.54, 4.18, 12.75], [-6.54, 0.4, 14.03], [-4.9, 2.09, 14.15], [-4.9, 4.96, 15.25], [-6.54, 3.28, 15.36], [-6.54, 1.31, 16.64], [-4.9, 0.0, 17.12], [-6.54, 4.44, 17.59], [-6.54, 2.47, 18.87], [-4.9, 0.79, 18.99], [-4.89, 3.67, 20.07], [-6.55, 5.35, 20.18], [-6.54, 1.58, 21.46], [-4.94, 2.89, 21.93], [-6.55, 4.19, 22.37], [-6.59, 0.43, 23.69], [-4.95, 2.13, 23.82], [-4.91, 5.03, 24.74], [-6.59, 3.53, 24.87], [-3.27, 1.08, 6.95], [-1.63, 5.71, 7.57], [-3.27, 4.42, 7.93], [-3.27, 2.47, 9.14], [-1.64, 0.8, 9.39], [-1.64, 3.65, 10.4], [-3.27, 5.34, 10.59], [-3.27, 1.57, 11.83], [-1.63, 2.87, 12.28], [-3.27, 4.18, 12.75], [-3.27, 0.4, 14.03], [-1.63, 2.09, 14.15], [-1.63, 4.96, 15.25], [-3.27, 3.28, 15.36], [-3.27, 1.31, 16.64], [-1.63, 0.0, 17.12], [-3.27, 4.44, 17.59], [-3.27, 2.47, 18.87], [-1.63, 0.79, 18.99], [-1.64, 3.64, 20.09], [-3.26, 5.34, 20.18], [-3.28, 1.57, 21.5], [-1.63, 2.85, 21.96], [-3.23, 4.18, 22.43], [-3.36, 0.46, 23.67], [-1.64, 2.11, 23.89], [-1.7, 5.03, 25.14], [-3.39, 3.48, 24.76], [-0.0, 1.08, 6.95], [-14.71, 5.71, 7.57], [-16.34, 4.42, 7.93], [-0.0, 2.47, 9.14], [-14.71, 0.8, 9.39], [-14.71, 3.65, 10.4], [-0.0, 5.34, 10.59], [0.0, 1.57, 11.83], [-14.71, 2.87, 12.28], [0.0, 4.18, 12.75], [0.0, 0.4, 14.03], [-14.71, 2.09, 14.15], [-14.71, 4.96, 15.25], [0.0, 3.28, 15.36], [0.0, 1.31, 16.64], [-14.71, 0.0, 17.12], [0.0, 4.44, 17.59], [0.0, 2.47, 18.87], [-14.71, 0.79, 18.99], [-14.73, 3.66, 20.09], [-0.01, 5.34, 20.18], [-16.34, 1.55, 21.5], [-14.71, 2.88, 21.96], [-16.4, 4.17, 22.45], [-16.3, 0.41, 23.68], [-14.73, 2.12, 23.86], [-14.76, 4.99, 24.79], [-16.24, 3.4, 25.01], [-0.35, 2.89, 46.79], [-15.1, 5.77, 46.79], [-14.54, 3.55, 46.15], [-11.8, 0.67, 46.16], [-12.38, 4.19, 45.61], [-13.96, 1.32, 45.61], [-15.1, 4.21, 43.15], [-0.35, 1.34, 43.15], [-11.81, 3.56, 42.56], [-14.53, 0.69, 42.56], [-13.96, 2.91, 41.98], [-12.38, 5.79, 41.97], [-0.35, 2.91, 39.51], [-15.1, 5.79, 39.51], [-14.53, 3.56, 38.92], [-11.81, 0.68, 38.91], [-12.38, 4.2, 38.33], [-13.96, 1.33, 38.33], [-15.1, 4.21, 35.86], [-0.35, 1.33, 35.86], [-11.81, 3.56, 35.27], [-14.53, 0.69, 35.27], [-13.96, 2.91, 34.68], [-12.38, 5.79, 34.68], [-0.35, 2.91, 32.21], [-15.1, 5.79, 32.21], [-14.53, 3.56, 31.61], [-11.81, 0.69, 31.63], [-12.38, 4.21, 31.03], [-13.95, 1.33, 31.05], [-15.2, 4.3, 28.64], [-0.37, 1.42, 28.83], [-11.84, 3.56, 28.02], [-14.57, 0.74, 28.17], [-14.03, 2.92, 27.55], [-12.47, 5.81, 27.43], [-5.79, 2.89, 46.79], [-4.21, 5.77, 46.79], [-3.65, 3.55, 46.15], [-0.91, 0.67, 46.16], [-1.48, 4.19, 45.61], [-3.07, 1.32, 45.61], [-4.21, 4.21, 43.15], [-5.79, 1.34, 43.15], [-0.92, 3.56, 42.56], [-3.64, 0.69, 42.56], [-3.07, 2.91, 41.98], [-1.49, 5.79, 41.97], [-5.79, 2.91, 39.51], [-4.21, 5.79, 39.51], [-3.64, 3.56, 38.92], [-0.92, 0.68, 38.91], [-1.49, 4.2, 38.33], [-3.07, 1.33, 38.33], [-4.21, 4.21, 35.86], [-5.79, 1.33, 35.86], [-0.92, 3.56, 35.27], [-3.64, 0.69, 35.27], [-3.07, 2.91, 34.68], [-1.49, 5.79, 34.68], [-5.79, 2.91, 32.21], [-4.21, 5.79, 32.21], [-3.64, 3.56, 31.63], [-0.9, 0.69, 31.55], [-1.48, 4.2, 31.02], [-3.08, 1.33, 31.01], [-4.13, 4.08, 28.4], [-5.68, 1.2, 28.52], [-0.91, 3.55, 27.93], [-3.58, 0.47, 27.69], [-2.95, 2.68, 27.35], [-1.46, 5.6, 26.72], [-11.24, 2.89, 46.79], [-9.65, 5.77, 46.79], [-9.1, 3.55, 46.15], [-6.35, 0.67, 46.16], [-6.93, 4.19, 45.61], [-8.51, 1.32, 45.61], [-9.65, 4.21, 43.15], [-11.24, 1.34, 43.15], [-6.36, 3.56, 42.56], [-9.09, 0.69, 42.56], [-8.51, 2.91, 41.98], [-6.94, 5.79, 41.97], [-11.24, 2.91, 39.51], [-9.66, 5.79, 39.51], [-9.09, 3.56, 38.92], [-6.36, 0.68, 38.91], [-6.93, 4.2, 38.33], [-8.51, 1.33, 38.33], [-9.66, 4.21, 35.86], [-11.24, 1.33, 35.86], [-6.36, 3.56, 35.27], [-9.09, 0.69, 35.27], [-8.51, 2.91, 34.68], [-6.94, 5.79, 34.68], [-11.24, 2.91, 32.21], [-9.66, 5.79, 32.21], [-9.08, 3.56, 31.61], [-6.36, 0.68, 31.61], [-6.92, 4.2, 31.0], [-8.52, 1.33, 31.02], [-9.66, 4.18, 28.51], [-11.23, 1.32, 28.55], [-6.32, 3.45, 27.98], [-9.07, 0.62, 27.95], [-8.48, 2.81, 27.42], [-6.91, 5.71, 27.31]], "largest_force_eV_per_A": 0.069}, "notes_on_the_results": {"warnings": ["The joined cell has next to no gap in r²SCAN, so the offsets depend on how the states there are filled."]}, "run_times": ["structure search with the learned potential PET-MAD and D3 (248 atoms): 527 s on 16 vCPUs (AMD EPYC).", "r²SCAN+rVV10 potentials and edges of a bulk crystal in our DFT code, 2 runs (12 to 14 atoms): 5 to 17 s each on 16 vCPUs (AMD EPYC, Intel Xeon).", "HSE06 band edges of a bulk crystal in our DFT code, 2 runs (12 to 14 atoms): 8 to 13 s each on 16 vCPUs (AMD EPYC).", "r²SCAN+rVV10 relaxation of a slab in our DFT code, 7 runs (108 to 248 atoms): 109 to 4,036 s each on 16 vCPUs (AMD EPYC, Intel Xeon).", "r²SCAN+rVV10 single point of a slab in our DFT code, 7 runs (108 to 248 atoms): 51 to 898 s each on 16 vCPUs (AMD EPYC, Intel Xeon)."]}